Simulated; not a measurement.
{"material": "Fd-3m LaRh₂(110) on F-43m SiGe(110)", "family": "metals on semiconductors and insulators", "design": {"substrate": "SiGe", "film": "LaRh2", "fit": 1}, "method": "One abrupt interface between two stoichiometric slabs in vacuum, at 0 K, with the film strained to the substrate. Indices are on the axes of each space group's standard setting. Each crystal was relaxed beforehand in r²SCAN+rVV10 in VASP. The learned potential PET-MAD ranked its faces and endings, and with D3 chose the arrangement, and but for magnetic metals and some other magnets set the film's thinning and inner displacements and each slab's far face, which DFT holds as they are. r²SCAN+rVV10 in our DFT code (PAW, 480 eV, dipole correction) relaxed up to 6 Å on each side of the interface, and the same atoms of each slab alone, for up to three pairs of endings. The values are those of the pair with the highest work of separation less the cost of its two cuts, which is the potential's less what the bare slabs gain in DFT. Band edges are those of the unstrained bulk crystals in HSE06, plus any spin–orbit shift from r²SCAN in VASP, lined up by the atoms' potentials in each slab's middle, and followed to the interface along any field there.", "check_against_measurements": {"summary": "The barriers were compared with published measurements on 249 pairs, whatever face was measured and with a pair's two barriers related by its measured gap, and were 0.45 eV off for electrons and 0.53 for holes (root mean square), with the largest misses on wide gaps. Their differences between two substrates under one metal beat predicting none, though for electrons only narrowly without the gaps of over 5 eV, but those between two metals on one substrate didn't: they were 0.44 eV off against 0.38, though 70% of those measured at 0.2 eV or more had the right sign. The works were compared with those of 62 pairs, mostly from liquid drops on ceramics or glass and then raised by 28% (the median by which the solid metals' calculated surface energies exceed their liquids' measured surface tensions), and were 0.76 J/m² too high on average, most of all on nitrides, SiC and diamond, and their differences were worse than predicting none (1.04 against 0.54 J/m²). The dipole is unchecked. Where two metals' barriers were calculated to differ by 0.65 eV or more, the measured difference was typically a third of that, so a ranking of metals is the calculation's, and may not hold in real contacts. The 25 electron barriers that were calculated at 0.6 eV or less, with 1.5 eV or more for holes, were 0.5 eV too low on average. About a fifth of the library was added after this comparison: most of its magnets, ordered alloys and semimetals, every crystal of over 24 atoms, and those with Pr, Nd or a noble gas. Eleven electron barriers with those metals, seven of them Cr's, were then 0.77 eV off, or 0.43 without Cr on BN, which was 2.2 eV too low. Three more were stopped unfinished.", "properties": {"electron barrier": {"bar": "missed, with an error in a change of substrate of 0.63 eV, against a bar of 0.40 and 1.31 for predicting no change", "least_change_taken_as_resolved": "0.65 eV"}, "hole barrier": {"bar": "missed, with an error in a change of substrate of 0.80 eV, against a bar of 0.40 and 1.71 for predicting no change", "least_change_taken_as_resolved": "0.8 eV"}}, "failed": {"a barrier's change between two metals on one substrate": "an error of 0.44 eV, against a bar of 0.40 and 0.38 for predicting no change", "work of separation": "an error in a change of 1.04 J/m², against a bar of 0.45 and 0.54 for predicting no change"}}, "known_limit": "Against measurements of liquid metals on crystals with a gap, this method's works of separation did worse than predicting no change. They are those of ideal, clean faces, and can be many times the measured ones, above all on diamond, SiC and nitrides. Our DFT code often warns that a k-mesh, which is shifted off Γ, lacks the crystal's symmetry. For 107 bulk crystals with that warning, the HSE06 gaps were within 0.1 eV of VASP's. Its effect on the slabs is untested.", "warnings": ["Nothing tests how far the two crystals would react in time, or whether this interface could be grown. Other faces, endings or oxygen contents can give very different values."], "caution": "Some of these results are doubtful; see the notes after them.", "substrate": {"formula": "SiGe", "space_group": "F-43m", "lattice_lengths_A": [5.53, 5.53, 5.53], "face": "(110)", "cells_in_the_ending": 1, "outer_planes_before_relaxing": "SiGe, SiGe at 2.0 Å", "on_the_relaxed_bare_face": "each element's outermost atom lies at a depth of 0.0 Å for Ge and 0.8 Å for Si", "hse06_gap_eV": 1.01, "r2scan_rvv10_gap_without_spin_orbit_coupling_eV": 0.72, "spin_orbit_coupling_included": true, "bare_ionisation_energy_eV": 5.18, "bare_electron_affinity_eV": 4.17}, "film": {"formula": "LaRh2", "space_group": "Fd-3m", "lattice_lengths_A": [7.628, 7.628, 7.628], "face": "(110)", "cells_in_the_ending": 1, "outer_planes_before_relaxing": "Rh, La₂Rh₂ at 1.3 Å, Rh₂ at 2.7 Å (the cut goes through a plane of Rh₂, and leaves it partly filled, with Rh)", "on_the_relaxed_bare_face": "each element's outermost atom lies at a depth of 0.0 Å for Rh and 0.6 Å for La", "note": "The lattice lengths are the unstrained crystal's, and the bare levels the strained film's.", "bare_work_function_eV": 3.57}, "fit": "1 cell of LaRh₂(110) on 2 of SiGe(110), with [1-10] along [001], in 43.3 Å² and 82 atoms; the film is strained by +2.5% and +2.5% in the plane and −2.3% along its normal", "values": {"electron_barrier_eV": 0.88, "hole_barrier_eV": 0.13, "work_of_separation_J_per_m2": 3.38, "shortest_distance_across_A": 2.31, "interface_dipole_eV": -1.48}, "standard_errors": {"work_of_separation_J_per_m2": 0.01, "electron_barrier_eV": 0.21, "hole_barrier_eV": 0.21, "interface_dipole_eV": 0.3}, "definitions": {"electron_barrier_eV": "The substrate's conduction edge less the Fermi level.", "hole_barrier_eV": "The Fermi level less the substrate's valence edge.", "work_of_separation_J_per_m2": "The energy to part the interface into two relaxed slabs, with the film still strained.", "shortest_distance_across_A": "The shortest distance between an atom of the substrate and one of the film.", "interface_dipole_eV": "How far joining raises the film's levels against the substrate's, from where a common vacuum level puts them.", "standard_errors": "Rough allowances for tied endings, a field in a slab, charge in r²SCAN's bands or a semimetal's gap on the k-mesh. They aren't statistical, and leave out the method's own error."}, "search": ["the learned potential PET-MAD, with D3's dispersion, relaxed 30 placings of 3 pairs of endings, and has a work of separation of 3.52 J/m² for this one", "SiGe ends, before relaxing and in one cell of its face, in SiGe, SiGe at 2.0 Å", "LaRh₂ ends, before relaxing and in one cell of its face, in Rh, La₂Rh₂ at 1.3 Å, Rh₂ at 2.7 Å (the cut goes through a plane of Rh₂, and leaves it partly filled, with Rh)", "the far face of SiGe, away from the interface, is capped with hydrogen, which the count of atoms includes"], "other_endings": ["in the same DFT with LaRh₂ ending in Rh₂, La₂Rh₂ at 1.3 Å, Rh₂ at 2.7 Å, which ranks 0.04 J/m² behind: electron barrier 0.77 eV, hole barrier 0.24 eV, dipole −1.04 eV and work of separation 3.36 J/m², with a bare work function of 3.90 eV for LaRh₂ and Rh–Si nearest across (its joined cell's furthest atom, of Si, moved 1.48 Å; less sure, for states deep in a bare slab's gap and a rearranged joined cell)", "in the same DFT with LaRh₂ ending in La₂Rh₂, Rh₂ at 1.3 Å, La₂Rh₂ at 2.7 Å, which ranks 0.48 J/m² behind: electron barrier 0.74 eV, hole barrier 0.27 eV, dipole −1.93 eV and work of separation 2.94 J/m², with a bare work function of 2.97 eV for LaRh₂ and Rh–Si nearest across (its joined cell's furthest atom, of Si, moved 1.58 Å; less sure, for states deep in a bare slab's gap and a rearranged joined cell)", "another pair of endings ties with the first, in this ranking or in the potential's alone, so its values could have come first"], "bonding": "shortest distance across 2.31 Å (Rh–Si, the film's atom first); contacts within 1.17 times their covalent radii and 0.7 Å of both atoms' shortest: Rh–Si 16.2 per nm² at 2.31–2.43 Å, Rh–Ge 9.2 per nm² at 2.38–2.51 Å, La–Ge 2.3 per nm² at 3.09 Å", "structure": {"cell_A": [[0.0, 5.53, 0.0], [-7.821, 0.0, 0.0], [0.0, 0.0, 50.4]], "symbols": "Ge Si Ge Si Ge Si Ge Si Ge Si Ge Si Ge Si Ge Si Ge Si Ge Si Ge Si Ge Si H H Ge Si Ge Si Ge Si Ge Si Ge Si Ge Si Ge Si Ge Si Ge Si Ge Si Ge Si Ge Si H H Rh La La Rh Rh Rh Rh La La Rh Rh Rh Rh La La Rh Rh Rh Rh La La Rh Rh Rh Rh La La Rh Rh Rh", "substrate_atoms": 52, "positions_from_the_learned_potential_A": [[-1.95, 2.75, 8.21], [-7.81, 1.4, 8.19], [-3.9, 0.0, 10.13], [-1.95, 4.15, 10.13], [-1.95, 2.77, 12.08], [-3.91, 1.38, 12.08], [-3.91, 0.0, 14.04], [-1.96, 4.15, 14.04], [-1.96, 2.77, 15.99], [-3.91, 1.38, 15.99], [-3.91, 5.53, 17.95], [-1.96, 4.15, 17.95], [-1.96, 2.77, 19.9], [-3.91, 1.38, 19.9], [-3.91, 0.0, 21.86], [-1.96, 4.15, 21.86], [-1.96, 2.77, 23.81], [-3.91, 1.38, 23.81], [-3.93, 5.51, 25.77], [-1.93, 4.21, 25.71], [-1.94, 2.8, 27.58], [-3.9, 1.41, 27.71], [-2.73, 0.63, 29.64], [-1.75, 3.75, 29.78], [-1.95, 3.64, 6.96], [-7.81, 0.52, 6.99], [-5.86, 2.75, 8.21], [-3.9, 1.4, 8.19], [-7.81, 0.0, 10.13], [-5.86, 4.15, 10.13], [-5.86, 2.77, 12.08], [-7.82, 1.38, 12.08], [0.0, 0.0, 14.04], [-5.87, 4.15, 14.04], [-5.87, 2.77, 15.99], [0.0, 1.38, 15.99], [0.0, 5.53, 17.95], [-5.87, 4.15, 17.95], [-5.87, 2.77, 19.9], [0.0, 1.38, 19.9], [0.0, 0.0, 21.86], [-5.87, 4.15, 21.86], [-5.87, 2.77, 23.81], [0.0, 1.38, 23.81], [-7.8, 0.04, 25.82], [-5.89, 4.12, 25.76], [-5.95, 2.7, 27.7], [-0.07, 1.25, 27.93], [-6.01, 4.48, 29.36], [-4.24, 3.59, 30.87], [-5.86, 3.64, 6.96], [-3.9, 0.52, 6.99], [-0.45, 0.78, 43.44], [-5.55, 0.77, 42.31], [-0.21, 3.53, 42.95], [-2.55, 4.91, 42.14], [-2.54, 2.11, 42.14], [-4.5, 3.51, 41.07], [-0.57, 0.74, 40.94], [-1.46, 3.51, 39.72], [-3.48, 0.74, 39.66], [-6.44, 2.15, 39.77], [-6.45, 4.86, 39.77], [-0.51, 0.74, 38.35], [-4.46, 3.5, 38.43], [-5.45, 0.74, 37.07], [-7.35, 3.51, 37.07], [-2.49, 4.89, 37.07], [-2.49, 2.13, 37.07], [-4.48, 3.51, 35.81], [-0.59, 0.74, 35.68], [-1.61, 3.53, 34.54], [-3.44, 0.76, 34.42], [-6.38, 2.09, 34.46], [-6.39, 4.89, 34.42], [-0.49, 0.72, 33.02], [-4.45, 3.5, 33.16], [-5.4, 0.76, 31.75], [-7.44, 3.37, 32.01], [-2.5, 4.95, 31.76], [-2.4, 2.15, 31.45], [-0.32, 0.14, 30.01]], "relaxed_positions_A": [[-1.95, 2.75, 8.21], [-7.81, 1.4, 8.19], [-3.9, 0.0, 10.13], [-1.95, 4.15, 10.13], [-1.95, 2.77, 12.08], [-3.91, 1.38, 12.08], [-3.91, 0.0, 14.04], [-1.96, 4.15, 14.04], [-1.96, 2.77, 15.99], [-3.91, 1.38, 15.99], [-3.91, 5.53, 17.95], [-1.96, 4.15, 17.95], [-1.96, 2.77, 19.9], [-3.91, 1.38, 19.9], [-3.91, 0.0, 21.86], [-1.96, 4.15, 21.86], [-1.96, 2.77, 23.81], [-3.91, 1.38, 23.81], [-3.92, 5.52, 25.77], [-1.92, 4.22, 25.71], [-1.89, 2.81, 27.6], [-3.88, 1.44, 27.68], [-2.8, 0.63, 29.65], [-1.69, 3.71, 29.81], [-1.95, 3.64, 6.96], [-7.81, 0.52, 6.99], [-5.86, 2.75, 8.21], [-3.9, 1.4, 8.19], [-7.81, 0.0, 10.13], [-5.86, 4.15, 10.13], [-5.86, 2.77, 12.08], [-7.82, 1.38, 12.08], [0.0, 0.0, 14.04], [-5.87, 4.15, 14.04], [-5.87, 2.77, 15.99], [0.0, 1.38, 15.99], [0.0, 5.53, 17.95], [-5.87, 4.15, 17.95], [-5.87, 2.77, 19.9], [0.0, 1.38, 19.9], [0.0, 0.0, 21.86], [-5.87, 4.15, 21.86], [-5.87, 2.77, 23.81], [0.0, 1.38, 23.81], [-7.78, 0.05, 25.82], [-5.88, 4.12, 25.77], [-5.94, 2.72, 27.73], [-0.05, 1.24, 27.93], [-6.1, 4.48, 29.43], [-4.3, 3.54, 30.96], [-5.86, 3.64, 6.96], [-3.9, 0.52, 6.99], [-0.47, 0.75, 43.51], [-5.56, 0.74, 42.37], [-0.23, 3.5, 43.01], [-2.56, 4.89, 42.2], [-2.56, 2.09, 42.2], [-4.52, 3.48, 41.13], [-0.59, 0.71, 41.0], [-1.48, 3.48, 39.78], [-3.5, 0.71, 39.72], [-6.46, 2.13, 39.83], [-6.46, 4.84, 39.84], [-0.53, 0.71, 38.42], [-4.48, 3.48, 38.49], [-5.47, 0.72, 37.13], [-7.37, 3.48, 37.14], [-2.51, 4.86, 37.13], [-2.51, 2.1, 37.13], [-4.5, 3.49, 35.89], [-0.62, 0.71, 35.72], [-1.65, 3.5, 34.59], [-3.44, 0.73, 34.48], [-6.4, 2.08, 34.55], [-6.41, 4.88, 34.54], [-0.51, 0.72, 33.08], [-4.46, 3.47, 33.26], [-5.44, 0.72, 31.88], [-7.46, 3.38, 32.13], [-2.52, 4.92, 31.74], [-2.43, 2.15, 31.45], [-0.37, 0.14, 30.03]], "largest_force_eV_per_A": 0.054}, "notes_on_the_results": {"warnings": ["Alone, the slab of SiGe has states deep in its gap, as a face that isn't fully reconstructed does. Its bare levels, the dipole and the work may therefore be far from a real surface's, and so may the line-up where the crystals hardly bond.", "The Fermi level has reached r²SCAN's own valence band, whose carriers hold it back, so the barriers are less sure. The edges are read just behind the relaxed atoms.", "The joined cell has rearranged, moving an atom of Si in SiGe by 2.1 Å, and another search could end elsewhere.", "The crystals have begun to react or mix, and the values include that. These atoms have lost at least half of their shortest bonds to their own crystal, and are bonded to the other: 1 Ge of SiGe (from Si to Rh) and 1 Si of SiGe (from Ge to Rh)."]}, "run_times": ["structure search with the learned potential PET-MAD and D3 (82 atoms): 218 s on 16 vCPUs (AMD EPYC).", "r²SCAN+rVV10 potentials and edges of a bulk crystal in our DFT code (2 atoms): 3 s on 16 vCPUs (AMD EPYC).", "HSE06 band edges of a bulk crystal in our DFT code (2 atoms): 4 s on 16 vCPUs (AMD EPYC).", "r²SCAN+rVV10 relaxation of a slab in our DFT code, 7 runs (30 to 82 atoms): 30 to 366 s each on 16 vCPUs (AMD EPYC, Intel Xeon).", "r²SCAN+rVV10 single point of a slab in our DFT code, 7 runs (30 to 82 atoms): 34 to 199 s each on 16 vCPUs (AMD EPYC, Intel Xeon)."]}